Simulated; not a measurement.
{"material": "P2/c GdTaO₄(001) on Cm ScAl₃N₄(010) [wurtzite (11-20)]", "family": "junctions of semiconductors and insulators", "design": {"substrate": "ScAl3N4", "film": "GdTaO4", "fit": 1}, "method": "One abrupt interface between two stoichiometric slabs in vacuum, at 0 K, with the film strained to the substrate. Indices are on the axes of each space group's standard setting. Each crystal was relaxed beforehand in r²SCAN+rVV10 in VASP. The learned potential PET-MAD ranked its faces and endings, and with D3 chose the arrangement, and but for magnetic metals and some other magnets set the film's thinning and inner displacements and each slab's far face, which DFT holds as they are. r²SCAN+rVV10 in our DFT code (PAW, 480 eV, dipole correction) relaxed up to 6 Å on each side of the interface, and the same atoms of each slab alone, for up to three pairs of endings. The values are those of the pair with the highest work of separation less the cost of its two cuts, which is the potential's less what the bare slabs gain in DFT. Band edges are those of the unstrained bulk crystals in HSE06, plus any spin–orbit shift from r²SCAN in VASP, lined up by the atoms' potentials in each slab's middle, and followed to the interface along any field there.", "check_against_measurements": {"summary": "The valence offsets were compared with published measurements on 103 pairs, whatever face was measured, and the conduction offsets on 40, many of them derived from measured gaps. They were 0.91 and 0.93 eV off (root mean square). Half of the valence offsets were within 0.38 eV, but 19 missed by over 1 eV, and the worst by 3.9 eV. Sorted afterwards, those with a face that is said to be made neutral by a partly filled plane, or with a warning of a field, did no better than predicting no change, and those with a gap of over 6 eV were about 1.2 eV off. The work and the dipole are unchecked. About a fifth of the library was added after this comparison: most of its magnets, ordered alloys and semimetals, every crystal of over 24 atoms, and those with Pr, Nd or a noble gas.", "properties": {"valence offset": {"bar": "missed, with a mean error in a change of 0.92 eV, against a bar of 0.35 and 1.76 for predicting no change", "least_change_taken_as_resolved": "0.95 eV"}, "conduction offset": {"bar": "missed, with a mean error in a change of 0.70 eV, against a bar of 0.35 and 1.42 for predicting no change", "least_change_taken_as_resolved": "0.95 eV"}}}, "known_limit": "Where our DFT code holds a lanthanide's 4f shell in the core, it uses pslibrary's PAW files with an added f projector. That projector was set by agreement with VASP, so a repeat in VASP isn't wholly independent. Our DFT code often warns that a k-mesh, which is shifted off Γ, lacks the crystal's symmetry. For 107 bulk crystals with that warning, the HSE06 gaps were within 0.1 eV of VASP's. Its effect on the slabs is untested.", "warnings": ["The 4f electrons of Gd are held in the core, as for a trivalent atom, by pslibrary's PAW files with an added f projector that was set by agreement with VASP.", "ScAl₃N₄ is a small ordered cell, which stands for a crystal whose mixed atoms are usually disordered. Its gap and band edges may differ from a random one's by a few tenths of an eV.", "Nothing tests how far the two crystals would react in time, or whether this interface could be grown. Other faces, endings or oxygen contents can give very different values."], "caution": "Some of these results are doubtful; see the notes after them.", "substrate": {"formula": "ScAl3N4", "space_group": "Cm", "lattice_lengths_A": [11.554, 3.202, 5.592], "face": "(010)", "cells_in_the_ending": 1, "outer_planes_before_relaxing": "ScAl₃N₄, ScAl₃N₄ at 1.6 Å", "on_the_relaxed_bare_face": "each element's outermost atom lies at a depth of 0.0 Å for Sc, 0.1 Å for N and 0.4 Å for Al", "hse06_gap_eV": 5.04, "r2scan_rvv10_gap_without_spin_orbit_coupling_eV": 4.23, "spin_orbit_coupling_included": false, "bare_ionisation_energy_eV": 6.02, "bare_electron_affinity_eV": 0.98}, "film": {"formula": "GdTaO4", "space_group": "P2/c", "lattice_lengths_A": [5.141, 5.462, 5.326], "face": "(001)", "cells_in_the_ending": 1, "outer_planes_before_relaxing": "O, O at 0.5 Å, GdTa at 1.3 Å, O at 2.1 Å (the cut goes through a plane of O₂, and leaves it partly filled, with O)", "on_the_relaxed_bare_face": "each element's outermost atom lies at a depth of 0.0 Å for O, 1.1 Å for Ta and 1.1 Å for Gd", "note": "The lattice lengths are the unstrained crystal's, and the bare levels the strained film's.", "hse06_gap_eV": 5.6, "r2scan_rvv10_gap_without_spin_orbit_coupling_eV": 4.54, "spin_orbit_coupling_included": true, "bare_ionisation_energy_eV": 8.44, "bare_electron_affinity_eV": 2.83}, "fit": "2 cells of GdTaO₄(001) on 1 of ScAl₃N₄(010), with [010] along [001], in 56.5 Å² and 180 atoms; the film is strained by +2.4% and −1.7% in the plane and +0.1% along its normal", "values": {"valence_offset_eV": -0.75, "conduction_offset_eV": -0.19, "work_of_separation_J_per_m2": 2.83, "shortest_distance_across_A": 1.79, "interface_dipole_eV": 1.67, "alignment": "staggered (type II), with the lower conduction edge in GdTaO₄ and the higher valence edge in ScAl₃N₄"}, "standard_errors": {}, "definitions": {"valence_offset_eV": "The film's valence edge less the substrate's.", "conduction_offset_eV": "The film's conduction edge less the substrate's.", "work_of_separation_J_per_m2": "The energy to part the interface into two relaxed slabs, with the film still strained.", "shortest_distance_across_A": "The shortest distance between an atom of the substrate and one of the film.", "interface_dipole_eV": "How far joining raises the film's levels against the substrate's, from where a common vacuum level puts them."}, "search": ["the learned potential PET-MAD, with D3's dispersion, relaxed 32 placings, and has a work of separation of 2.86 J/m² for this one", "ScAl₃N₄ ends, before relaxing and in one cell of its face, in ScAl₃N₄, ScAl₃N₄ at 1.6 Å", "GdTaO₄ ends, before relaxing and in one cell of its face, in O, O at 0.5 Å, GdTa at 1.3 Å, O at 2.1 Å (the cut goes through a plane of O₂, and leaves it partly filled, with O)", "ScAl₃N₄'s indices are on its ordered cell's axes, and its (010) is the (11-20) face of its parent wurtzite", "the potential has no spin, and was given Y in place of Gd"], "other_endings": [], "bonding": "shortest distance across 1.79 Å (O–Al, the film's atom first); contacts within 1.17 times their covalent radii and 0.7 Å of both atoms' shortest: O–Al 5.3 per nm² at 1.79–1.81 Å, O–Sc 1.8 per nm² at 1.94 Å, Ta–N 3.5 per nm² at 2.12–2.15 Å, Gd–N 3.5 per nm² at 2.45–2.49 Å", "structure": {"cell_A": [[5.592, 0.0, 0.0], [0.0, 10.111, 0.0], [0.0, 0.0, 50.4]], "symbols": "Sc Al Al Al N N N N Sc Al Al Al N N N N Sc Al Al Al N N N N Sc Al Al Al N N N N Sc Al Al Al N N N N Sc Al Al Al N N N N Sc Al Al Al N N N N Sc Al Al Al N N N N Sc Al Al Al N N N N Sc Al Al Al N N N N Sc Al Al Al N N N N Sc Al Al Al N N N N O O Gd Ta O O O O Gd Ta O O O O Gd Ta O O O O Gd Ta O O O O Gd Ta O O O O Gd Ta O O O O Gd Ta O O O O Gd Ta O O O O Gd Ta O O O O Gd Ta O O O O Gd Ta O O O O Gd Ta O O O O Gd Ta O O O O Gd Ta O O", "substrate_atoms": 96, "positions_from_the_learned_potential_A": [[2.72, 4.99, 6.82], [4.48, 2.71, 7.4], [3.01, 0.13, 7.27], [4.41, 7.66, 7.3], [4.64, 4.47, 7.1], [2.86, 1.93, 7.18], [4.55, 9.41, 6.9], [2.78, 6.93, 7.18], [0.03, 10.06, 8.49], [1.87, 7.6, 8.63], [5.57, 5.1, 8.59], [1.83, 2.55, 8.64], [2.0, 9.51, 8.63], [0.0, 7.06, 8.65], [1.73, 4.41, 8.51], [0.01, 2.03, 8.69], [2.77, 5.04, 10.17], [4.69, 2.62, 10.28], [2.84, 0.04, 10.24], [4.64, 7.6, 10.26], [4.78, 4.52, 10.24], [2.82, 2.01, 10.24], [4.58, 9.48, 10.17], [2.78, 7.12, 10.26], [0.0, 10.11, 11.82], [1.91, 7.68, 11.82], [0.04, 5.11, 11.82], [1.86, 2.54, 11.82], [2.0, 9.58, 11.82], [0.04, 7.07, 11.82], [1.76, 4.41, 11.82], [0.0, 2.08, 11.82], [2.8, 5.05, 13.43], [4.7, 2.63, 13.43], [2.83, 0.05, 13.43], [4.66, 7.6, 13.43], [4.79, 4.53, 13.43], [2.84, 2.01, 13.43], [4.55, 9.47, 13.43], [2.8, 7.13, 13.43], [0.0, 10.11, 15.03], [1.91, 7.68, 15.03], [0.04, 5.11, 15.03], [1.86, 2.54, 15.03], [2.0, 9.58, 15.03], [0.04, 7.07, 15.03], [1.76, 4.41, 15.03], [0.0, 2.08, 15.03], [2.8, 5.05, 16.63], [4.7, 2.63, 16.63], [2.83, 0.05, 16.63], [4.66, 7.6, 16.63], [4.79, 4.53, 16.63], [2.84, 2.01, 16.63], [4.55, 9.47, 16.63], [2.8, 7.13, 16.63], [0.0, 10.11, 18.23], [1.91, 7.68, 18.23], [0.04, 5.11, 18.23], [1.86, 2.54, 18.23], [2.0, 9.58, 18.23], [0.04, 7.07, 18.23], [1.76, 4.41, 18.23], [0.0, 2.08, 18.23], [2.79, 5.04, 19.86], [4.69, 2.62, 19.8], [2.83, 0.04, 19.83], [4.66, 7.6, 19.81], [4.79, 4.53, 19.81], [2.82, 2.01, 19.83], [4.56, 9.46, 19.83], [2.8, 7.12, 19.8], [0.01, 10.1, 21.42], [1.91, 7.66, 21.39], [0.04, 5.11, 21.41], [1.82, 2.54, 21.41], [2.0, 9.57, 21.43], [0.05, 7.06, 21.39], [1.77, 4.42, 21.51], [5.56, 2.07, 21.39], [2.79, 5.03, 23.16], [4.61, 2.6, 22.96], [2.84, 10.11, 23.04], [4.68, 7.58, 23.01], [4.76, 4.51, 22.96], [2.75, 1.98, 23.02], [4.58, 9.46, 23.04], [2.84, 7.09, 22.93], [0.03, 0.02, 24.62], [1.89, 7.58, 24.48], [0.01, 5.11, 24.52], [1.66, 2.5, 24.5], [2.02, 9.45, 24.64], [0.1, 6.99, 24.54], [1.72, 4.36, 24.89], [5.45, 2.06, 24.5], [3.6, 2.47, 43.58], [1.15, 5.56, 43.39], [5.08, 4.09, 42.47], [2.36, 6.65, 42.55], [1.22, 2.91, 41.79], [3.31, 5.35, 41.43], [3.9, 2.75, 40.99], [0.32, 5.28, 40.7], [2.12, 3.91, 39.91], [4.71, 6.47, 39.88], [0.37, 2.54, 39.09], [3.93, 5.12, 38.64], [3.29, 2.42, 38.5], [1.28, 5.0, 38.06], [5.11, 3.65, 37.27], [2.53, 6.13, 37.27], [1.35, 2.3, 36.5], [3.19, 4.84, 35.95], [4.01, 7.17, 35.93], [0.26, 4.66, 35.39], [2.1, 3.3, 34.62], [4.67, 5.88, 34.61], [0.34, 7.01, 33.83], [3.94, 4.53, 33.31], [3.27, 6.87, 33.27], [1.28, 4.39, 32.76], [5.11, 3.04, 31.97], [2.53, 5.52, 31.98], [1.35, 6.74, 31.2], [3.24, 4.21, 30.7], [4.05, 6.53, 30.71], [0.31, 4.07, 30.11], [2.14, 2.72, 29.33], [4.67, 5.27, 29.37], [0.26, 6.43, 28.46], [3.9, 3.87, 28.14], [3.19, 6.2, 28.15], [1.37, 3.92, 27.55], [5.28, 2.59, 26.84], [2.72, 4.94, 26.65], [2.77, 6.75, 25.81], [4.47, 4.61, 25.84], [3.61, 7.53, 43.58], [1.15, 0.5, 43.39], [5.08, 9.15, 42.47], [2.36, 1.59, 42.55], [1.22, 7.97, 41.79], [3.31, 0.3, 41.43], [3.9, 7.81, 40.99], [0.32, 0.22, 40.7], [2.12, 8.96, 39.91], [4.71, 1.41, 39.88], [0.37, 7.59, 39.09], [3.93, 0.06, 38.64], [3.29, 7.47, 38.5], [1.28, 10.05, 38.06], [5.11, 8.7, 37.27], [2.53, 1.07, 37.27], [1.35, 7.35, 36.5], [3.19, 9.9, 35.95], [4.01, 2.11, 35.93], [0.26, 9.72, 35.39], [2.1, 8.36, 34.62], [4.67, 0.83, 34.61], [0.34, 1.96, 33.83], [3.94, 9.59, 33.31], [3.27, 1.82, 33.27], [1.28, 9.44, 32.76], [5.11, 8.1, 31.97], [2.53, 0.46, 31.98], [1.35, 1.69, 31.2], [3.23, 9.28, 30.71], [4.01, 1.51, 30.62], [0.27, 9.1, 30.06], [2.01, 7.81, 29.3], [4.64, 0.22, 29.31], [0.4, 1.33, 28.55], [3.71, 8.9, 28.22], [3.42, 1.23, 27.95], [1.23, 8.87, 27.29], [4.85, 7.52, 26.79], [2.59, 10.0, 26.61], [1.87, 1.6, 26.05], [4.36, 9.59, 26.0]], "relaxed_positions_A": [[2.72, 4.99, 6.82], [4.48, 2.71, 7.4], [3.01, 0.13, 7.27], [4.41, 7.66, 7.3], [4.64, 4.47, 7.1], [2.86, 1.93, 7.18], [4.55, 9.41, 6.9], [2.78, 6.93, 7.18], [0.03, 10.06, 8.49], [1.87, 7.6, 8.63], [5.57, 5.1, 8.59], [1.83, 2.55, 8.64], [2.0, 9.51, 8.63], [0.0, 7.06, 8.65], [1.73, 4.41, 8.51], [0.01, 2.03, 8.69], [2.77, 5.04, 10.17], [4.69, 2.62, 10.28], [2.84, 0.04, 10.24], [4.64, 7.6, 10.26], [4.78, 4.52, 10.24], [2.82, 2.01, 10.24], [4.58, 9.48, 10.17], [2.78, 7.12, 10.26], [0.0, 10.11, 11.82], [1.91, 7.68, 11.82], [0.04, 5.11, 11.82], [1.86, 2.54, 11.82], [2.0, 9.58, 11.82], [0.04, 7.07, 11.82], [1.76, 4.41, 11.82], [0.0, 2.08, 11.82], [2.8, 5.05, 13.43], [4.7, 2.63, 13.43], [2.83, 0.05, 13.43], [4.66, 7.6, 13.43], [4.79, 4.53, 13.43], [2.84, 2.01, 13.43], [4.55, 9.47, 13.43], [2.8, 7.13, 13.43], [0.0, 10.11, 15.03], [1.91, 7.68, 15.03], [0.04, 5.11, 15.03], [1.86, 2.54, 15.03], [2.0, 9.58, 15.03], [0.04, 7.07, 15.03], [1.76, 4.41, 15.03], [0.0, 2.08, 15.03], [2.8, 5.05, 16.63], [4.7, 2.63, 16.63], [2.83, 0.05, 16.63], [4.66, 7.6, 16.63], [4.79, 4.53, 16.63], [2.84, 2.01, 16.63], [4.55, 9.47, 16.63], [2.8, 7.13, 16.63], [0.0, 10.11, 18.23], [1.91, 7.68, 18.23], [0.04, 5.11, 18.23], [1.86, 2.54, 18.23], [2.0, 9.58, 18.23], [0.04, 7.07, 18.23], [1.76, 4.41, 18.23], [0.0, 2.08, 18.23], [2.79, 5.03, 19.87], [4.69, 2.62, 19.81], [2.83, 0.05, 19.84], [4.66, 7.59, 19.81], [4.79, 4.52, 19.82], [2.82, 2.02, 19.83], [4.56, 9.47, 19.83], [2.8, 7.11, 19.8], [0.01, 10.09, 21.43], [1.92, 7.65, 21.4], [0.04, 5.11, 21.41], [1.82, 2.54, 21.42], [2.01, 9.56, 21.44], [0.05, 7.06, 21.4], [1.77, 4.42, 21.53], [5.56, 2.05, 21.39], [2.79, 5.01, 23.19], [4.62, 2.59, 22.97], [2.84, 10.11, 23.06], [4.68, 7.57, 23.01], [4.76, 4.5, 22.97], [2.76, 1.98, 23.03], [4.58, 9.45, 23.06], [2.83, 7.07, 22.95], [0.03, -0.01, 24.65], [1.89, 7.58, 24.5], [-0.0, 5.1, 24.54], [1.67, 2.49, 24.51], [2.03, 9.44, 24.66], [0.09, 6.99, 24.54], [1.71, 4.35, 24.91], [5.47, 2.02, 24.49], [3.59, 2.49, 43.67], [1.13, 5.57, 43.48], [5.06, 4.1, 42.55], [2.35, 6.66, 42.63], [1.2, 2.92, 41.87], [3.29, 5.36, 41.51], [3.89, 2.76, 41.07], [0.31, 5.29, 40.79], [2.1, 3.92, 39.99], [4.69, 6.48, 39.96], [0.35, 2.55, 39.17], [3.91, 5.13, 38.73], [3.27, 2.43, 38.59], [1.26, 5.01, 38.14], [5.09, 3.66, 37.36], [2.52, 6.14, 37.36], [1.33, 2.31, 36.58], [3.17, 4.85, 36.04], [3.99, 7.18, 36.02], [0.24, 4.67, 35.47], [2.08, 3.32, 34.7], [4.65, 5.9, 34.69], [0.32, 7.02, 33.91], [3.92, 4.54, 33.4], [3.25, 6.88, 33.36], [1.26, 4.4, 32.85], [5.09, 3.05, 32.06], [2.52, 5.53, 32.07], [1.33, 6.76, 31.29], [3.22, 4.23, 30.78], [4.0, 6.55, 30.75], [0.29, 4.08, 30.17], [2.13, 2.73, 29.39], [4.64, 5.27, 29.43], [0.25, 6.42, 28.54], [3.89, 3.88, 28.17], [3.2, 6.2, 28.18], [1.35, 3.95, 27.58], [5.27, 2.57, 26.86], [2.71, 4.94, 26.68], [2.72, 6.75, 25.85], [4.45, 4.61, 25.85], [3.59, 7.54, 43.67], [1.13, 0.52, 43.48], [5.06, 9.16, 42.55], [2.35, 1.61, 42.63], [1.2, 7.98, 41.87], [3.29, 0.31, 41.51], [3.89, 7.82, 41.07], [0.3, 0.23, 40.79], [2.1, 8.97, 39.99], [4.69, 1.43, 39.96], [0.35, 7.61, 39.17], [3.91, 0.07, 38.73], [3.27, 7.49, 38.59], [1.26, 10.06, 38.14], [5.09, 8.72, 37.36], [2.52, 1.08, 37.36], [1.33, 7.36, 36.58], [3.17, 9.91, 36.04], [3.99, 2.13, 36.02], [0.24, 9.73, 35.47], [2.08, 8.37, 34.7], [4.65, 0.84, 34.69], [0.32, 1.97, 33.91], [3.92, 9.6, 33.4], [3.25, 1.83, 33.36], [1.26, 9.46, 32.85], [5.09, 8.11, 32.06], [2.52, 0.48, 32.07], [1.33, 1.7, 31.29], [3.21, 9.3, 30.79], [3.98, 1.52, 30.69], [0.25, 9.12, 30.12], [2.01, 7.81, 29.37], [4.61, 0.23, 29.38], [0.38, 1.31, 28.6], [3.71, 8.92, 28.28], [3.39, 1.22, 28.02], [1.23, 8.87, 27.32], [4.85, 7.5, 26.83], [2.58, 10.01, 26.66], [1.9, 1.61, 26.07], [4.35, 9.62, 26.04]], "largest_force_eV_per_A": 0.063}, "notes_on_the_results": {"warnings": ["GdTaO₄'s bare levels, and so the dipole, are those of its partly filled plane, and may be far from a real surface's. So may the line-up, where the crystals hardly bond.", "The joined cell has rearranged, moving an atom of O in GdTaO₄ by 1.7 Å, and another search could end elsewhere."]}, "run_times": ["structure search with the learned potential PET-MAD and D3 (180 atoms): 375 s on 16 vCPUs (Intel Xeon).", "r²SCAN+rVV10 potentials and edges of a bulk crystal in our DFT code (8 atoms): 4 s on 16 vCPUs (AMD EPYC).", "HSE06 band edges of a bulk crystal in our DFT code (8 atoms): 8 s on 16 vCPUs (AMD EPYC).", "r²SCAN+rVV10 potentials and edges of a bulk crystal in our DFT code (12 atoms): 5 s on 16 vCPUs (AMD EPYC).", "HSE06 band edges of a bulk crystal in our DFT code (12 atoms): 31 s on 16 vCPUs (AMD EPYC).", "r²SCAN+rVV10 relaxation of a slab in our DFT code, 2 runs (84 to 180 atoms): 326 to 3,605 s each on 16 vCPUs (Intel Xeon).", "r²SCAN+rVV10 single point of a slab in our DFT code, 2 runs (84 to 180 atoms): 118 to 634 s each on 16 vCPUs (Intel Xeon).", "r²SCAN+rVV10 relaxation of a slab in our DFT code (96 atoms): 75 s on 16 vCPUs (Intel Xeon).", "r²SCAN+rVV10 single point of a slab in our DFT code (96 atoms): 20 s on 16 vCPUs (AMD EPYC)."]}